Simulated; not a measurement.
{"subject": "Diffusion of H as an interstitial along the (112)[1-10] symmetric tilt boundary of WSi2 (C11b)", "series": ["Interstitials diffusing along the (112)[1-10] symmetric tilt boundary of WSi2 (C11b), in which the moving element changes", "Diffusion of H as an interstitial along grain boundaries of WSi2 (C11b), in which the boundary changes"], "method": "Plane-wave PAW r²SCAN, at a cutoff of 510 eV, with no spin–orbit coupling, zero-point energy, tunnelling or entropy. The periodic cell has 168 sites and one defect, 9.1 Å from its images. Its size is fixed, as are the atoms at its second boundary, 14.1 Å away. The perfect crystal's cell has 81 sites, and meshes that are about as dense. The perfect crystal's lowest form was also relaxed in r²SCAN in a cell of 432 sites. That changes its lowest energy by -0.05 eV in r²SCAN, -0.03 eV in PBEsol and -0.03 eV in RPBE, and the segregation energies count from there. The perfect crystal's barriers are still the smaller cell's. A learned potential proposed the defect's forms and the hops between them, some of several atoms at once, within about 4.5 Å of the boundary. An optimiser of ours then relaxed on r²SCAN's forces the forms that might be lowest, and the forms and saddles of the lowest routes, aiming at 0.03 eV/Å, on 5 k-points and with a Gaussian smearing of 0.25 eV. Those runs had no spin. Hops in which atoms pass from site to site in a ring round the cell, or that take an antisite about half its width from the rest of the defect, were left out. Each relaxed hop was traced from end to end, in steps that move no atom by more than about 0.7 Å, so a short one may have no points but its ends and its top. No frequencies were calculated. Each energy is a single point on 24 k-points, with a search for lower electronic states, extrapolated from a smearing of 0.15 eV. There the program solves a few k-points and interpolates to the rest, and the search's trials take a coarser mesh. The other methods are such single points on r²SCAN's deciding structures, on 24 k-points, scaled to their own volume of WSi2: PBEsol (480 eV, lengths × 0.9988) and RPBE (480 eV, lengths × 1.011). Lengths, charges and moments are r²SCAN's. A route is a chain of hops that carries H on without end, at least partly along the named direction, and its migration barrier is its highest point over that defect's lowest form. Each migration barrier counts from the lowest state in its own cell, so where the boundary binds the mover it can have a higher one than the crystal and still carry more.", "known_errors": "In random cases without a gap, a second search, twice as hard and on another potential, changed the easiest direction's value by 0.03 eV on average (2% of the mean value), and by over 0.1 eV in 4 of 32, and the other direction's by 0.02 eV on average (1% of the mean value), and by over 0.1 eV in 3 of 32. In tests, mostly of metals' grain boundaries, a new search in a cell of about twice the area changed the easiest direction's value by 0.15 eV on average (8% of the mean value), and by over 0.1 eV in 7 of 12, and the other direction's by 0.13 eV on average (6% of the mean value), and by over 0.1 eV in 3 of 11. One ordered boundary or interface at 0 K isn't a real one, which is more disordered and has many routes. In MoSi2 and WSi2 a defect's energy can converge slowly with the cell's size. So a weak binding's sign may differ at a lower coverage. ", "lab_check": "Too few measurements could be compared to pass or fail our migration barriers in conducting compounds. The mean error of r²SCAN was 1.56 eV for 3 loosely measured activation energies of guests in films of TiN (205% of their size, with all of ours too high). Such measurements disagree widely, and a film may have open gaps between its grains.", "clean_boundary": {"method": "r²SCAN", "crystal": "C11b", "disorientation_deg": 60.27, "energy_J_m2": 1.663, "excess_volume_A": 0.39, "work_of_separation_J_m2": 3.43, "roomiest_hole_radius_A": 2.3, "roomiest_hole_radius_in_the_bulk_A": 1.74, "repeat_in_coincidence_cells": 1, "found_by": "A search of 8,055 trials on interatomic potentials, ranked by the learned PET-MAD, varied the grains' slide, the boundary's number of atoms and its repeat, at the crystal's composition. r²SCAN relaxed the lowest candidates, and this is the lowest of those that ended soundly, or the simplest that ties with it. Another form lies within 3% of its energy."}, "in_the_perfect_crystal": [{"defect": "H as an interstitial", "searched": {"PET-MAD": {"starts": 30, "forms": 3, "paths": 79}, "r²SCAN": {"forms": 1, "paths": 2, "further_tops_looked_at": 7}}, "forms": [{"form": "A", "H": {"neighbours_A": {"Si": [1.8, 1.8], "W": [1.85, 1.85]}, "next_atom_beyond_those_A": 2.38, "Voronoi_volume_A3": 7.7, "Bader_charge_e": -0.64}, "over_the_lowest_form_eV": {"r²SCAN": 0.0}}], "main_hops": [{"hop": 1, "between_forms": ["A", "A"], "atoms_that_move_A": [["H", 2.27]], "H_at_the_top": {"neighbours_A": {"Si": [1.62, 1.62], "W": [1.71]}, "next_atom_beyond_those_A": 2.47, "Voronoi_volume_A3": 8.3, "Bader_charge_e": -0.83}, "top_over_its_two_ends_eV": {"r²SCAN": [0.31, 0.31]}, "top_over_the_lowest_form_eV": {"r²SCAN": 0.31}}], "lowest_route_in_any_direction": {"hops_in_a_repeat": 2, "repeat_A": 3.21, "highest_hop": 1, "migration_barrier_eV": {"r²SCAN": 0.31, "PBEsol": 0.37, "RPBE": 0.31}}}], "at_the_boundary": [{"defect": "H as an interstitial", "searched": {"PET-MAD": {"starts": 65, "forms": 13, "paths": 157}, "r²SCAN": {"forms": 5, "paths": 5, "further_tops_looked_at": 5}}, "forms": [{"form": "A", "H": {"height_A": 0.37, "neighbours_A": {"W": [1.86, 2.03]}, "next_atom_beyond_those_A": 2.34, "Voronoi_volume_A3": 11.4}, "over_the_lowest_form_eV": {"r²SCAN": 0.0}}, {"form": "B", "H": {"height_A": 0.36, "neighbours_A": {"W": [1.78]}, "next_atom_beyond_those_A": 2.35, "Voronoi_volume_A3": 11.6}, "over_the_lowest_form_eV": {"r²SCAN": 0.02}}, {"form": "C", "H": {"height_A": 0.0, "neighbours_A": {"W": [1.76], "Si": [1.77, 1.77, 2.14, 2.14]}, "next_atom_beyond_those_A": 3.24, "Voronoi_volume_A3": 9.3}, "over_the_lowest_form_eV": {"r²SCAN": 0.94}}, {"form": "D", "H": {"height_A": 0.0, "neighbours_A": {"Si": [1.67, 1.67], "W": [1.74]}, "next_atom_beyond_those_A": 2.63, "Voronoi_volume_A3": 9.5, "Bader_charge_e": -0.76}, "over_the_lowest_form_eV": {"r²SCAN": 1.0}}], "main_hops": [{"hop": 1, "between_forms": ["A", "A"], "atoms_that_move_A": [["H", 1.33]], "H_at_the_top": {"height_A": 0.0, "neighbours_A": {"W": [1.98, 2.22, 2.23]}, "next_atom_beyond_those_A": 2.5, "Voronoi_volume_A3": 11.4}, "top_over_its_two_ends_eV": {"r²SCAN": [0.06, 0.06]}, "top_over_the_lowest_form_eV": {"r²SCAN": 0.06}}, {"hop": 2, "between_forms": ["A", "A"], "atoms_that_move_A": [["H", 3.52]], "H_at_the_top": {"height_A": 0.0, "neighbours_A": {"Si": [1.67, 1.67], "W": [1.73]}, "next_atom_beyond_those_A": 2.78, "Voronoi_volume_A3": 11.2}, "top_over_its_two_ends_eV": {"r²SCAN": [0.72, 0.72]}, "top_over_the_lowest_form_eV": {"r²SCAN": 0.72}}, {"hop": 3, "between_forms": ["D", "C"], "atoms_that_move_A": [["H", 1.26]], "H_at_the_top": {"height_A": 0.0, "neighbours_A": {"W": [1.72], "Si": [1.78, 1.78, 2.18, 2.18]}, "next_atom_beyond_those_A": 3.01, "Voronoi_volume_A3": 9.1}, "top_over_its_two_ends_eV": {"r²SCAN": [0.02, 0.08]}, "top_over_the_lowest_form_eV": {"r²SCAN": 1.02}}, {"hop": 4, "between_forms": ["A", "C"], "atoms_that_move_A": [["H", 2.4]], "H_at_the_top": {"height_A": 0.0, "neighbours_A": {"W": [1.71], "Si": [1.72, 1.72]}, "next_atom_beyond_those_A": 2.73, "Voronoi_volume_A3": 10.8, "Bader_charge_e": -0.64}, "top_over_its_two_ends_eV": {"r²SCAN": [1.14, 0.2]}, "top_over_the_lowest_form_eV": {"r²SCAN": 1.14}}, {"hop": 5, "between_forms": ["A", "D"], "atoms_that_move_A": [["H", 2.44]], "H_at_the_top": {"height_A": 0.0, "neighbours_A": {"Si": [1.61, 1.61]}, "next_atom_beyond_those_A": 2.13, "Voronoi_volume_A3": 10.3}, "top_over_its_two_ends_eV": {"r²SCAN": [1.2, 0.2]}, "top_over_the_lowest_form_eV": {"r²SCAN": 1.2}}], "lowest_route_along_[1-10]": {"hops_in_a_repeat": 2, "repeat_A": {"[1-10]": 4.54, "[11-1]": 0.0}, "highest_hop": 2, "migration_barrier_eV": {"r²SCAN": 0.72, "PBEsol": 0.84, "RPBE": 0.72}}, "lowest_route_along_[11-1]": {"hops_in_a_repeat": 3, "repeat_A": {"[1-10]": 0.0, "[11-1]": 4.51}, "highest_hop": 5, "migration_barrier_eV": {"r²SCAN": 1.2, "PBEsol": 1.28, "RPBE": 1.17}}}], "result": {"in the perfect crystal": {"migration_barrier_eV": {"r²SCAN": 0.31, "PBEsol": 0.37, "RPBE": 0.31}}, "along [1-10]": {"migration_barrier_eV": {"r²SCAN": 0.72, "PBEsol": 0.84, "RPBE": 0.72}}, "along [11-1]": {"migration_barrier_eV": {"r²SCAN": 1.2, "PBEsol": 1.28, "RPBE": 1.17}}, "segregation_energy_eV_negative_if_bound": {"r²SCAN": -1.05, "PBEsol": -1.07, "RPBE": -1.02}, "easiest_top_over_the_lowest_state_in_the_perfect_crystal_eV": {"r²SCAN": -0.33, "PBEsol": -0.23, "RPBE": -0.29}, "easiest_direction_less_the_perfect_crystal_eV": {"r²SCAN": 0.41, "PBEsol": 0.46, "RPBE": 0.41}, "agreement": "The methods agree on the sign. In r²SCAN, PBEsol and RPBE the migration barrier is higher along the boundary. They span 0.05 eV, or 11% of the largest.", "with_the_segregation_energy_counted": {"about": "That difference plus the segregation energy is the change in the activation energy of the flux that this defect carries, while it's dilute and in equilibrium with the perfect crystal. A strongly bound one soon fills its sites, and then gains less. Another defect may carry more.", "easiest_direction_less_the_perfect_crystal_eV": {"r²SCAN": -0.63, "PBEsol": -0.61, "RPBE": -0.6}, "agreement": "The methods agree on the sign. In r²SCAN, PBEsol and RPBE that flux has a lower activation energy along the boundary. They span 0.03 eV, or 5% of the largest."}, "log10_rates": {"about": "The common logarithm of (kT/h) exp(−E/kT), per second, with that migration barrier as E. The prefactor is assumed, and entropies and correlation are left out, so it may be off by a few powers of ten. It's for a defect that is already there.", "at_100_C": {"easiest direction": {"r²SCAN": 3.2, "PBEsol": 1.5, "RPBE": 3.2, "spread": 1.7}, "perfect crystal": {"r²SCAN": 8.7, "PBEsol": 7.9, "RPBE": 8.7, "spread": 0.8}}, "at_400_C": {"easiest direction": {"r²SCAN": 7.8, "PBEsol": 6.9, "RPBE": 7.8, "spread": 0.9}, "perfect crystal": {"r²SCAN": 10.8, "PBEsol": 10.4, "RPBE": 10.8, "spread": 0.4}}}}, "structures": {"of": "H as an interstitial, at the boundary, relaxed in r²SCAN", "cell_A": [[9.0838, 0.0, 0.0], [4.5419, 9.0292, 0.0], [0.0, 0.0, 28.2656]], "boundary_at_z_A": 14.13, "symbols": "W Si Si Si Si W Si Si Si Si W Si Si Si Si W Si Si Si Si W Si Si W Si Si W Si Si W Si Si W Si Si W Si Si W Si Si W Si Si W Si Si W Si Si W Si Si W Si Si W W Si Si W Si Si W Si Si W Si Si W Si Si W Si Si W Si Si W Si Si W Si Si W Si Si W Si Si W Si Si W W Si Si W Si Si W Si Si W Si Si W Si Si W Si Si W Si Si W Si Si W Si Si W Si Si W Si Si W Si Si W W Si Si W Si Si W Si Si W Si Si W Si Si W Si Si W Si Si W Si Si W Si Si W Si Si W Si Si W Si Si W H", "lowest_form_A": [[1.14, 0.5, 0.0], [3.41, 3.99, 1.12], [1.14, 2.72, 1.34], [1.14, 2.72, 26.92], [3.41, 3.99, 27.15], [5.68, 0.5, 0.0], [7.95, 3.99, 1.12], [5.68, 2.72, 1.34], [5.68, 2.72, 26.92], [7.95, 3.99, 27.15], [5.68, 5.01, 0.0], [7.95, 8.51, 1.12], [5.68, 7.23, 1.34], [5.68, 7.23, 26.92], [7.95, 8.51, 27.15], [10.22, 5.01, 0.0], [12.49, 8.51, 1.12], [10.22, 7.23, 1.34], [10.22, 7.23, 26.92], [12.49, 8.51, 27.15], [3.4, 1.68, 2.21], [1.13, 0.54, 2.76], [3.4, 3.94, 3.56], [1.13, 2.81, 4.1], [3.4, 1.69, 4.76], [1.13, 0.55, 5.42], [3.4, 3.95, 6.11], [1.13, 2.83, 6.72], [3.4, 1.69, 7.41], [1.13, 0.57, 8.03], [3.4, 3.97, 8.71], [1.13, 2.83, 9.37], [3.4, 1.71, 10.04], [1.13, 0.58, 10.57], [3.4, 3.98, 11.37], [1.13, 2.84, 11.92], [3.4, 1.8, 12.79], [1.11, 0.55, 13.01], [3.4, 4.02, 14.13], [1.09, 0.58, 15.25], [3.4, 1.8, 15.48], [1.13, 2.85, 16.35], [3.4, 3.98, 16.9], [1.14, 0.57, 17.69], [3.4, 1.71, 18.23], [1.14, 2.83, 18.9], [3.41, 3.97, 19.56], [1.14, 0.57, 20.23], [3.41, 1.69, 20.85], [1.14, 2.83, 21.55], [3.41, 3.95, 22.16], [1.14, 0.55, 22.84], [3.41, 1.69, 23.51], [1.14, 2.81, 24.17], [3.41, 3.94, 24.71], [1.14, 0.54, 25.5], [3.41, 1.68, 26.05], [7.95, 1.68, 2.21], [5.68, 0.54, 2.76], [7.95, 3.94, 3.56], [5.68, 2.81, 4.1], [7.95, 1.69, 4.76], [5.68, 0.55, 5.42], [7.95, 3.95, 6.11], [5.68, 2.83, 6.72], [7.94, 1.69, 7.41], [5.67, 0.57, 8.03], [7.94, 3.97, 8.71], [5.67, 2.83, 9.37], [7.94, 1.71, 10.04], [5.67, 0.58, 10.57], [7.94, 3.98, 11.36], [5.67, 2.84, 11.92], [7.93, 1.81, 12.79], [5.68, 0.53, 13.01], [7.93, 4.03, 14.14], [5.66, 0.53, 15.25], [7.93, 1.81, 15.47], [5.67, 2.84, 16.35], [7.94, 3.97, 16.9], [5.68, 0.57, 17.69], [7.95, 1.71, 18.23], [5.68, 2.83, 18.89], [7.95, 3.97, 19.56], [5.68, 0.57, 20.24], [7.95, 1.69, 20.85], [5.68, 2.83, 21.55], [7.95, 3.95, 22.16], [5.68, 0.55, 22.84], [7.95, 1.69, 23.51], [5.68, 2.81, 24.17], [7.95, 3.94, 24.71], [5.68, 0.54, 25.5], [7.95, 1.68, 26.05], [7.95, 6.19, 2.21], [5.68, 5.06, 2.76], [7.95, 8.46, 3.56], [5.68, 7.32, 4.1], [7.95, 6.2, 4.76], [5.68, 5.06, 5.42], [7.95, 8.46, 6.11], [5.67, 7.34, 6.72], [7.94, 6.2, 7.41], [5.67, 5.09, 8.03], [7.94, 8.49, 8.71], [5.67, 7.35, 9.37], [7.94, 6.23, 10.04], [5.67, 5.09, 10.57], [7.94, 8.49, 11.37], [5.67, 7.36, 11.93], [7.96, 6.3, 12.77], [5.66, 5.04, 13.01], [7.9, 8.51, 14.15], [5.66, 5.02, 15.25], [8.0, 6.28, 15.52], [5.68, 7.36, 16.28], [7.95, 8.5, 16.89], [5.68, 5.09, 17.69], [7.94, 6.23, 18.23], [5.68, 7.34, 18.92], [7.95, 8.49, 19.56], [5.68, 5.08, 20.24], [7.95, 6.2, 20.86], [5.68, 7.34, 21.55], [7.95, 8.46, 22.16], [5.68, 5.06, 22.84], [7.95, 6.2, 23.51], [5.68, 7.32, 24.16], [7.95, 8.46, 24.71], [5.68, 5.06, 25.5], [7.95, 6.19, 26.05], [12.49, 6.19, 2.21], [10.22, 5.06, 2.76], [12.49, 8.46, 3.56], [10.22, 7.32, 4.1], [12.49, 6.2, 4.76], [10.22, 5.06, 5.42], [12.49, 8.46, 6.11], [10.22, 7.34, 6.72], [12.49, 6.2, 7.41], [10.22, 5.09, 8.03], [12.49, 8.49, 8.71], [10.22, 7.35, 9.37], [12.49, 6.23, 10.04], [10.22, 5.09, 10.57], [12.48, 8.49, 11.36], [10.22, 7.36, 11.92], [12.48, 6.32, 12.79], [10.22, 5.04, 13.01], [12.46, 8.54, 14.14], [10.24, 5.04, 15.25], [12.48, 6.31, 15.47], [10.22, 7.35, 16.35], [12.49, 8.49, 16.9], [10.22, 5.09, 17.69], [12.5, 6.23, 18.22], [10.22, 7.34, 18.9], [12.49, 8.49, 19.56], [10.22, 5.09, 20.23], [12.49, 6.2, 20.85], [10.22, 7.34, 21.55], [12.49, 8.46, 22.16], [10.22, 5.06, 22.84], [12.49, 6.2, 23.51], [10.22, 7.32, 24.16], [12.49, 8.46, 24.71], [10.22, 5.06, 25.5], [12.49, 6.19, 26.05], [6.23, 7.42, 14.5]], "top_of_the_easiest_route_A": [[1.14, 0.5, 0.0], [3.41, 3.99, 1.12], [1.14, 2.72, 1.34], [1.14, 2.72, 26.92], [3.41, 3.99, 27.15], [5.68, 0.5, 0.0], [7.95, 3.99, 1.12], [5.68, 2.72, 1.34], [5.68, 2.72, 26.92], [7.95, 3.99, 27.15], [5.68, 5.01, 0.0], [7.95, 8.51, 1.12], [5.68, 7.23, 1.34], [5.68, 7.23, 26.92], [7.95, 8.51, 27.15], [10.22, 5.01, 0.0], [12.49, 8.51, 1.12], [10.22, 7.23, 1.34], [10.22, 7.23, 26.92], [12.49, 8.51, 27.15], [3.41, 1.68, 2.21], [1.14, 0.54, 2.76], [3.41, 3.94, 3.55], [1.14, 2.81, 4.09], [3.41, 1.69, 4.75], [1.14, 0.55, 5.41], [3.41, 3.95, 6.1], [1.14, 2.83, 6.71], [3.41, 1.69, 7.4], [1.14, 0.57, 8.02], [3.4, 3.97, 8.7], [1.14, 2.83, 9.36], [3.4, 1.71, 10.03], [1.13, 0.58, 10.57], [3.4, 3.98, 11.36], [1.13, 2.84, 11.91], [3.41, 1.81, 12.78], [1.13, 0.53, 13.01], [3.41, 4.03, 14.13], [1.13, 0.53, 15.25], [3.41, 1.81, 15.48], [1.13, 2.84, 16.35], [3.4, 3.98, 16.9], [1.13, 0.58, 17.7], [3.4, 1.71, 18.24], [1.14, 2.83, 18.9], [3.41, 3.97, 19.57], [1.14, 0.57, 20.24], [3.41, 1.69, 20.86], [1.14, 2.83, 21.56], [3.41, 3.95, 22.17], [1.14, 0.55, 22.85], [3.41, 1.69, 23.51], [1.14, 2.81, 24.17], [3.41, 3.94, 24.71], [1.14, 0.54, 25.51], [3.41, 1.68, 26.06], [7.95, 1.68, 2.21], [5.68, 0.54, 2.76], [7.95, 3.94, 3.55], [5.68, 2.81, 4.09], [7.95, 1.69, 4.75], [5.68, 0.55, 5.41], [7.95, 3.95, 6.1], [5.68, 2.83, 6.71], [7.95, 1.69, 7.4], [5.68, 0.57, 8.02], [7.95, 3.97, 8.69], [5.68, 2.83, 9.36], [7.95, 1.71, 10.02], [5.68, 0.58, 10.57], [7.95, 3.95, 11.33], [5.68, 2.84, 11.91], [7.95, 1.81, 12.8], [5.68, 0.53, 13.01], [7.95, 4.02, 14.13], [5.68, 0.53, 15.25], [7.95, 1.81, 15.47], [5.68, 2.84, 16.35], [7.95, 3.95, 16.93], [5.68, 0.58, 17.7], [7.95, 1.71, 18.24], [5.68, 2.83, 18.9], [7.95, 3.97, 19.58], [5.68, 0.57, 20.24], [7.95, 1.69, 20.86], [5.68, 2.83, 21.56], [7.95, 3.95, 22.17], [5.68, 0.55, 22.85], [7.95, 1.69, 23.51], [5.68, 2.81, 24.17], [7.95, 3.94, 24.71], [5.68, 0.54, 25.51], [7.95, 1.68, 26.06], [7.95, 6.19, 2.21], [5.68, 5.06, 2.76], [7.95, 8.46, 3.55], [5.68, 7.32, 4.09], [7.95, 6.2, 4.75], [5.68, 5.06, 5.41], [7.95, 8.46, 6.1], [5.68, 7.34, 6.71], [7.95, 6.2, 7.39], [5.68, 5.08, 8.02], [7.95, 8.49, 8.69], [5.68, 7.35, 9.36], [7.95, 6.22, 10.0], [5.67, 5.09, 10.56], [7.95, 8.5, 11.34], [5.68, 7.36, 11.91], [7.95, 6.23, 12.56], [5.68, 5.05, 13.02], [7.95, 8.54, 14.13], [5.68, 5.05, 15.25], [7.95, 6.23, 15.7], [5.68, 7.36, 16.36], [7.95, 8.5, 16.92], [5.67, 5.09, 17.7], [7.95, 6.22, 18.26], [5.68, 7.35, 18.91], [7.95, 8.49, 19.57], [5.68, 5.08, 20.25], [7.95, 6.2, 20.88], [5.68, 7.34, 21.56], [7.95, 8.46, 22.17], [5.68, 5.06, 22.85], [7.95, 6.2, 23.52], [5.68, 7.32, 24.17], [7.95, 8.46, 24.71], [5.68, 5.06, 25.51], [7.95, 6.19, 26.06], [12.49, 6.19, 2.21], [10.22, 5.06, 2.76], [12.49, 8.46, 3.55], [10.22, 7.32, 4.09], [12.49, 6.2, 4.75], [10.22, 5.06, 5.41], [12.49, 8.46, 6.1], [10.22, 7.34, 6.71], [12.49, 6.2, 7.4], [10.22, 5.08, 8.02], [12.49, 8.48, 8.7], [10.22, 7.35, 9.36], [12.49, 6.23, 10.03], [10.23, 5.09, 10.56], [12.49, 8.49, 11.36], [10.21, 7.36, 11.91], [12.49, 6.32, 12.79], [10.21, 5.05, 13.02], [12.49, 8.54, 14.13], [10.21, 5.05, 15.25], [12.49, 6.32, 15.48], [10.21, 7.36, 16.36], [12.49, 8.49, 16.9], [10.23, 5.09, 17.7], [12.49, 6.23, 18.23], [10.22, 7.35, 18.91], [12.49, 8.48, 19.57], [10.22, 5.08, 20.25], [12.49, 6.2, 20.86], [10.22, 7.34, 21.56], [12.49, 8.46, 22.17], [10.22, 5.06, 22.85], [12.49, 6.2, 23.51], [10.22, 7.32, 24.17], [12.49, 8.46, 24.71], [10.22, 5.06, 25.51], [12.49, 6.19, 26.06], [7.95, 6.8, 14.13]]}, "run_times": ["search for forms and paths on the learned potential PET-MAD (169 atoms): 4,713 s on 16 vCPUs (AMD EPYC).", "r²SCAN relaxations of forms, paths and saddles in the DFT code, 18 runs (82 to 169 atoms): 149 to 7,375 s each on 8 vCPUs (AMD EPYC, Intel Xeon).", "search for forms and paths on the learned potential PET-MAD, 11 runs (82 to 169 atoms): 2 to 557 s each on 8 vCPUs (AMD EPYC, Intel Xeon).", "r²SCAN single point, with a search for lower electronic states, in the DFT code, 11 runs (169 to 433 atoms): 40 to 78 s each on one H100.", "PBEsol stresses of the perfect crystal, for its lattice, in the DFT code (3 atoms): 22 s on 16 vCPUs (AMD EPYC).", "PBEsol single point, with a search for lower electronic states, in the DFT code, 6 runs (169 to 433 atoms): 24 to 39 s each on one H100.", "RPBE stresses of the perfect crystal, for its lattice, in the DFT code (3 atoms): 25 s on 16 vCPUs (AMD EPYC).", "RPBE single point, with a search for lower electronic states, in the DFT code, 6 runs (169 to 433 atoms): 28 to 43 s each on one H100.", "r²SCAN single point, with a search for lower electronic states, in the DFT code (168 atoms): 643 s on 16 vCPUs (Intel Xeon).", "PBEsol single point, with a search for lower electronic states, in the DFT code (168 atoms): 523 s on 16 vCPUs (AMD EPYC).", "RPBE single point, with a search for lower electronic states, in the DFT code (168 atoms): 443 s on 16 vCPUs (AMD EPYC).", "r²SCAN single point, with a search for lower electronic states, in the DFT code, 4 runs (81 to 82 atoms): 246 to 938 s each on 8 vCPUs (AMD EPYC, Intel Xeon).", "PBEsol single point, with a search for lower electronic states, in the DFT code, 4 runs (81 to 82 atoms): 121 to 392 s each on 8 vCPUs (AMD EPYC, Intel Xeon).", "RPBE single point, with a search for lower electronic states, in the DFT code, 4 runs (81 to 82 atoms): 132 to 433 s each on 8 vCPUs (AMD EPYC, Intel Xeon).", "r²SCAN relaxation (82 atoms): 124 s on 8 vCPUs (Intel Xeon).", "r²SCAN relaxation (433 atoms): 22 s on one H100."]}